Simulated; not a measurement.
{"series": "Adsorption of the methylchlorosilanes on α-cristobalite SiO₂(101) with 4.9 F per nm²", "what_changes": "the number of Cl", "about": "These values are gathered from the members' own records, and the series may have further members that aren't given here. A pair of members is compared in the methods that have both. The methods disagree on it if two put it in opposite orders, each by more than any stated margin, and it's otherwise too close to tell if one is within that margin. Signs are counted likewise. A percentage is null where the mean size is within the margin. Agreement between methods doesn't show that they're right.", "quantities": [{"quantity": "adsorption energy, in eV", "methods_and_checks": ["Plane-wave PAW DFT, with one adsorbate in a periodic slab's cell. A learned potential proposed the poses, r²SCAN+rVV10 relaxed the best, and the other functionals took its lowest structure, which they relaxed again on metals and left as it was elsewhere, so another form may be lower in them. Each value is for the lowest structure found in which the adsorbate stays whole, counted from the clean slab and the free adsorbate, and is negative for binding. A member that reacted in every start, or in effect in its lowest structure, is missing. Reactions weren't searched for and no barrier was calculated, so a member with no remark on a lower product may be only metastable too. Members can also differ in their cell, as each one's coverage shows, and unlike surfaces in their slab's thickness and in how fully they're ended."], "members": [{"member": "SiMe4", "note": "0.6 per nm²; no bond to the surface; its class is unchecked against measurements", "r²SCAN+rVV10": -0.36, "rev-vdW-DF2": -0.3, "RPBE-D3": -0.35, "HSE06-D3": -0.39, "ωB97M-V": -0.37}, {"member": "SiMe3Cl", "note": "0.6 per nm²; no bond to the surface; its class is unchecked against measurements", "r²SCAN+rVV10": -0.45, "rev-vdW-DF2": -0.37, "RPBE-D3": -0.39, "HSE06-D3": -0.48, "ωB97M-V": -0.47}, {"member": "SiCl4", "note": "0.6 per nm²; no bond to the surface; its class is unchecked against measurements", "r²SCAN+rVV10": -0.37, "rev-vdW-DF2": -0.3, "RPBE-D3": -0.33, "HSE06-D3": -0.43, "ωB97M-V": -0.39}], "agreement": {"margin": 0.05, "all methods": {"on_each_member's_sign": {"agree": 3, "disagree": 0}, "on_each_pair's_order": {"agree": 0, "disagree": 0, "too_close_to_tell": 3}}, "rev-vdW-DF2 against r²SCAN+rVV10": {"on_each_member's_sign": {"agree": 3, "disagree": 0}, "on_each_pair's_order": {"agree": 2, "disagree": 0, "too_close_to_tell": 1}, "mean_difference": 0.07, "mean_absolute_difference_as_percent_of_the_mean_size": 17.8, "mean_absolute_difference_in_changes_between_members_as_percent_of_their_mean_size": 22.2}, "RPBE-D3 against r²SCAN+rVV10": {"on_each_member's_sign": {"agree": 3, "disagree": 0}, "on_each_pair's_order": {"agree": 1, "disagree": 0, "too_close_to_tell": 2}, "mean_difference": 0.0367, "mean_absolute_difference_as_percent_of_the_mean_size": 9.3, "mean_absolute_difference_in_changes_between_members_as_percent_of_their_mean_size": 55.6}, "HSE06-D3 against r²SCAN+rVV10": {"on_each_member's_sign": {"agree": 3, "disagree": 0}, "on_each_pair's_order": {"agree": 1, "disagree": 0, "too_close_to_tell": 2}, "mean_difference": -0.04, "mean_absolute_difference_as_percent_of_the_mean_size": 10.2, "mean_absolute_difference_in_changes_between_members_as_percent_of_their_mean_size": 33.3}, "ωB97M-V against r²SCAN+rVV10": {"on_each_member's_sign": {"agree": 3, "disagree": 0}, "on_each_pair's_order": {"agree": 2, "disagree": 0, "too_close_to_tell": 1}, "mean_difference": -0.0167, "mean_absolute_difference_as_percent_of_the_mean_size": 4.2, "mean_absolute_difference_in_changes_between_members_as_percent_of_their_mean_size": 11.1}}}]}